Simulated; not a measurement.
{"title": "Diffusion of Br through Ti₂N, as an interstitial", "series": ["Br in conducting nitrides, between the sites", "Light impurities in Ti₂N, between the sites"], "method": "Plane-wave PAW DFT in VASP 6.6.1, in a neutral periodic cell of the ideal crystal, of fixed size, with no spin–orbit coupling. The supercells have no spin, though PBEsol tested the guest's main structures for a moment. The learned potentials PET-MAD-S 1.6 and PET-OMat-S 1.0 proposed structures and shaped the optimiser's steps, and give none of the values. r²SCAN relaxed them with quicker settings: a coarse 2×2×2 k-mesh, a smearing of 0.2 eV, a cutoff of 400 eV, and softer PAW datasets, some with fewer semicore shells. Those also gave the guest's force constants, by central differences with the host held still. Its final energies are single points at 500 eV, with the recommended or harder datasets, on a 5×5×5 mesh in the coarse mesh's density (Harris's energy), extrapolated from a smearing of 0.1 eV to none. For those each structure was given any symmetry that it had within 0.1 Å, and stretched to those datasets' lattice, which was relaxed at 800 eV. r²SCAN+rVV10, PBEsol and RPBE gave single points at those structures on the coarse mesh, stretched to each one's own lattice (for r²SCAN+rVV10 only to first order, by the pressure), and take r²SCAN's correction for the mesh and its force constants. Each relaxed its own gases and elements.", "search": "Between them the potentials found 29 forms and tried 110 paths. r²SCAN's runs on those that could matter numbered 45 for single points, 4 for relaxations and 4 for searches for saddles. Each new saddle that converged was followed down to its ends. Twenty random cases were searched again, harder and from another seed but with the same potentials. They gave no path that was over 0.02 eV (1%) lower. The guest may push out a host atom that stays near, but the crystal has no other defect. In a real film, grain boundaries are often much faster than the lattice.", "definitions": "A migration barrier is the highest saddle of the lowest path found on which the guest can travel without end in those directions, over its lowest form. Directions are on the conventional cell's three axes. The diffusivity is a lone interstitial's, from harmonic transition-state theory for each hop found, summed over the crystal's network of them. It counts only the guest's own vibrations, and leaves out the host's, tunnelling, recrossing, expansion, melting and changes of phase. The theory fails where a barrier is under a few kT, and an error of 0.1 eV is 0.75 decades at 400 °C. The activation energy and D₀ are those of the tangent to ln D against 1/kT. The permeability is the interstitials' steady flux times a film's thickness, with 1 bar of each named gas on one side and no guest on the other. It assumes a dilute solution, surfaces in equilibrium with the gases, and that no compound of the guest forms, so under a reactive gas it's only a coefficient, to be scaled down to the guest's real activity. A relaxation volume is the defect's swelling of the crystal at a fixed shape: the rise in the cell's pressure times its volume, over the bulk modulus for an even scaling of the perfect crystal. A free crystal's can differ much where the crystal is anisotropic or its atoms shift under pressure, and a small one even in sign. The strain energy is roughly what the even swelling would release, and hasn't been taken off.", "known_errors": "We found no sound measurement for this sort of guest and host, so these values are unchecked. In tests, a still finer mesh moved barriers by up to 0.04 eV (3%) in eight cases, harder datasets at 600 eV by up to 0.01 eV (1%) in six, and a self-consistent density by as much in five. The fine mesh's own correction can be 0.2 eV (about 10%), so the path that the coarse one chose may not be quite the lowest. The cell's size wasn't tested. Relaxation volumes come from the coarse mesh, and were up to 12% off for five interstitials, and probably about 20% for copper's vacancy, though one doubtful test gave 50%. A hop that seemed to lie well under the highest had only one single point, which can miss its top.", "doubts": ["Some of these results are doubtful; see the notes after them."], "host": {"name": "Ti₂N", "structure": "anti-rutile", "space_group": "P4_2/mnm (136)", "r²SCAN lattice constants, Å": [4.943, 4.943, 3.028], "r²SCAN bulk modulus, under a uniform stretch with no relaxation, GPa": 217, "supercell": "96 sites, about 12 Å or more from their images", "formation energy, eV per atom": {"r²SCAN": -1.45, "r²SCAN+rVV10": -1.51, "PBEsol": -1.47, "RPBE": -1.18}, "r²SCAN mean Bader charges, e": {"Ti": 1.01, "N": -2.02}}, "traps": "In r²SCAN, the N vacancy binds this guest by 1.85 eV. In r²SCAN, the Ti vacancy binds this guest by 3.53 eV. Such traps lower the effective diffusivity, but not the steady permeation by interstitials.", "values": {"migration barrier along [0 0 1], eV": {"static": {"r²SCAN": 0.08, "r²SCAN+rVV10": 0.09, "PBEsol": 0.1, "RPBE": 0.09}, "with zero-point energies": {"r²SCAN": 0.07, "r²SCAN+rVV10": 0.08, "PBEsol": 0.09, "RPBE": 0.08}}, "migration barrier in all three dimensions, eV": {"static": {"r²SCAN": 2.36, "r²SCAN+rVV10": 2.44, "PBEsol": 2.49, "RPBE": 2.15}, "with zero-point energies": {"r²SCAN": 2.35, "r²SCAN+rVV10": 2.43, "PBEsol": 2.48, "RPBE": 2.14}}, "agreement": "r²SCAN, r²SCAN+rVV10, PBEsol and RPBE put the lowest static barrier from 0.08 to 0.10 eV, a spread of 25% of r²SCAN's value.", "diffusivity in the fastest direction": {"direction, in r²SCAN at 400 °C": "along [0 0 1]", "log₁₀ D, with D in m²/s": {"100 °C": {"r²SCAN": -8.6, "r²SCAN+rVV10": -8.3, "PBEsol": -8.8, "RPBE": -8.7}, "400 °C": {"r²SCAN": -8.1, "r²SCAN+rVV10": -7.9, "PBEsol": -8.2, "RPBE": -8.2}, "800 °C": {"r²SCAN": -7.9, "r²SCAN+rVV10": -7.7, "PBEsol": -8.0, "RPBE": -7.9}}, "activation energy at 400 °C, eV": {"r²SCAN": 0.08, "r²SCAN+rVV10": 0.06, "PBEsol": 0.1, "RPBE": 0.09}, "log₁₀ D₀ at 400 °C, with D₀ in m²/s": {"r²SCAN": -7.5, "r²SCAN+rVV10": -7.5, "PBEsol": -7.5, "RPBE": -7.5}}, "diffusivity in the slowest direction": {"direction, in r²SCAN at 400 °C": "within the (0 0 1) plane", "log₁₀ D, with D in m²/s": {"100 °C": {"r²SCAN": -38.2, "r²SCAN+rVV10": -38.9, "PBEsol": -40.1, "RPBE": -35.4}, "400 °C": {"r²SCAN": -24.1, "r²SCAN+rVV10": -24.5, "PBEsol": -25.1, "RPBE": -22.6}, "800 °C": {"r²SCAN": -17.7, "r²SCAN+rVV10": -17.8, "PBEsol": -18.2, "RPBE": -16.7}}, "activation energy at 400 °C, eV": {"r²SCAN": 2.32, "r²SCAN+rVV10": 2.39, "PBEsol": 2.48, "RPBE": 2.12}, "log₁₀ D₀ at 400 °C, with D₀ in m²/s": {"r²SCAN": -6.7, "r²SCAN+rVV10": -6.6, "PBEsol": -6.5, "RPBE": -6.7}}, "log₁₀ of the permeability in the fastest direction, in atoms m⁻¹ s⁻¹": {"under Br₂": {"100 °C": {"r²SCAN": -37.2, "r²SCAN+rVV10": -34.2, "PBEsol": -32.7, "RPBE": -42.7}, "400 °C": {"r²SCAN": -13.2, "r²SCAN+rVV10": -11.5, "PBEsol": -10.7, "RPBE": -16.2}, "800 °C": {"r²SCAN": -2.0, "r²SCAN+rVV10": -0.9, "PBEsol": -0.4, "RPBE": -3.9}}, "under HBr and H₂": {"100 °C": {"r²SCAN": -44.9, "r²SCAN+rVV10": -41.8, "PBEsol": -40.2, "RPBE": -49.5}, "400 °C": {"r²SCAN": -17.7, "r²SCAN+rVV10": -15.9, "PBEsol": -15.0, "RPBE": -20.2}, "800 °C": {"r²SCAN": -4.9, "r²SCAN+rVV10": -3.8, "PBEsol": -3.3, "RPBE": -6.5}}}}, "the lowest form, in r²SCAN": {"form": "The guest lies 1.93 Å from the nearest site, which is one of Ti.", "guest's nearest atoms' distances, Å": {"Ti": [2.34, 2.34, 2.34, 2.34, 2.86, 2.86, 2.86, 2.86], "N": [2.7, 2.7, 2.7, 2.7]}, "guest's Bader charge, e": -0.92, "guest's Bader volume, Å³": 18.0, "quanta of the guest's vibrations, meV": [18, 36, 36], "relaxation volume, Å³": 15.1, "strain energy of the fixed cell, eV": 0.13, "atoms around the guest (x y z from it, Å)": "Ti -1.30 1.77 0.82; Ti -1.77 -1.30 -0.82; Ti 1.30 -1.77 0.82; Ti 1.77 1.30 -0.82; N -2.59 -0.02 0.75; N -0.02 2.59 -0.75; N 2.59 0.02 0.75; N 0.02 -2.59 -0.75; Ti 1.00 -1.47 -2.25; Ti -1.00 1.47 -2.25; Ti 1.47 1.00 2.25; Ti -1.47 -1.00 2.25; N 2.50 0.01 -2.26; N -2.50 -0.01 -2.26; N 0.01 -2.50 2.26; N -0.01 2.50 2.26"}, "the highest saddle for travel along [0 0 1], in r²SCAN": {"on a hop in which": "the guest moves 1.51 Å", "form": "The guest lies 1.78 Å from the nearest site, which is one of Ti.", "guest's nearest atoms' distances, Å": {"Ti": [2.3, 2.3, 2.45, 2.45, 2.45, 2.45], "N": [2.65, 2.65, 2.92, 2.92, 2.92, 2.92]}, "guest's Bader charge, e": -0.94, "guest's Bader volume, Å³": 17.8, "quanta of the guest's vibrations across the path, meV": [31, 41], "relaxation volume, Å³": 15.6, "strain energy of the fixed cell, eV": 0.14, "atoms around the guest (x y z from it, Å)": "Ti -1.39 1.83 0.00; Ti 1.39 -1.83 0.00; Ti -1.57 -1.08 -1.55; Ti 1.57 1.08 1.55; Ti -1.57 -1.08 1.55; Ti 1.57 1.08 -1.55; N -2.65 0.00 0.00; N 2.65 0.00 0.00; N -0.03 2.50 -1.51; N 0.03 -2.50 1.51; N 0.03 -2.50 -1.51; N -0.03 2.50 1.51"}, "the highest saddle for travel in all three dimensions, in r²SCAN": {"on a hop in which": "an atom of N moves 2.46 Å and the guest moves 1.72 Å", "form": "The guest lies 1.73 Å from the nearest site, which is one of Ti. Site with no atom of its own within 0.7 Å: N (2.2 Å from the guest). An atom of N (3.2 Å from the guest) lies off the sites, or shares one.", "guest's nearest atoms' distances, Å": {"Ti": [2.29, 2.34, 2.38, 2.47, 2.59, 2.97], "N": [2.7, 2.84, 2.9]}, "guest's Bader charge, e": -1.0, "guest's Bader volume, Å³": 19.2, "quanta of the guest's vibrations, meV": [19, 29, 38], "relaxation volume, Å³": 22.6, "strain energy of the fixed cell, eV": 0.29, "atoms around the guest (x y z from it, Å)": "Ti -0.77 -2.02 -0.75; Ti -1.48 1.40 1.15; Ti 1.58 1.65 -0.64; Ti 1.93 -1.24 0.93; Ti -1.10 0.92 -2.16; N 0.37 2.51 0.93; N 0.32 -2.67 0.93; N 2.83 -0.09 -0.60; Ti -0.71 -1.55 2.44; Ti 1.81 -1.10 -2.12; Ti 1.34 1.43 2.43; N -2.58 -1.85 -0.51; N 0.34 2.43 -2.09; N -2.18 -0.06 2.45; N 0.43 -2.66 -2.20"}, "path": {"about": "These hops can be repeated without end, with any steps between forms that differ by under 0.35 Å, which are taken to have no barrier and aren't listed. Energies here are r²SCAN's with the quicker settings, which can be 0.1 eV or more off, over form A, which is the lowest. A form with no energy wasn't fully relaxed in DFT, and its shape may be a learned potential's.", "forms": {"A": {"energy, eV": 0.0, "form": "The guest lies 1.93 Å from the nearest site, which is one of Ti.", "guest's nearest atoms' distances, Å": {"Ti": [2.34, 2.34, 2.34, 2.34, 2.86, 2.86, 2.86, 2.86], "N": [2.7, 2.7, 2.7, 2.7]}}}, "hops": [{"from": "A", "to": "A", "in which": "the guest moves 1.51 Å", "top, eV": 0.08}]}, "notes_on_the_results": {"doubts": ["The fixed cell holds 0.29 eV of strain with the highest saddle of a further direction, and in a larger one its energy would probably be lower by half of that or more.", "At a limiting saddle it's mostly the host's atoms that move, so its prefactor assumes a quantum of 20 meV for them.", "With zero-point energies the barrier is under 2 kT at 400 °C, so the diffusivities are only rough."]}, "run_times": ["a perfect crystal, relaxed in r²SCAN in VASP, 3 runs (2 to 6 atoms): 251 to 733 s each on 32 vCPUs (AMD EPYC).", "a perfect crystal, relaxed in PBEsol in VASP, 2 runs (2 to 6 atoms): 151 to 274 s each on 32 vCPUs (AMD EPYC).", "a perfect crystal, relaxed in RPBE in VASP, 2 runs (2 to 6 atoms): 138 to 356 s each on 32 vCPUs (AMD EPYC).", "a perfect crystal, relaxed in r²SCAN+rVV10 in VASP, 2 runs (2 to 6 atoms): 262 to 599 s each on 32 vCPUs (AMD EPYC).", "a reference gas, relaxed in r²SCAN in VASP, with its vibrations, 4 runs (2 atoms): 171 to 351 s each on 16 vCPUs (AMD EPYC).", "a reference gas, relaxed in PBEsol in VASP, with its vibrations, 4 runs (2 atoms): 78 to 195 s each on 16 vCPUs (AMD EPYC).", "a reference gas, relaxed in RPBE in VASP, with its vibrations, 4 runs (2 atoms): 80 to 185 s each on 16 vCPUs (AMD EPYC).", "a reference gas, relaxed in r²SCAN+rVV10 in VASP, with its vibrations, 4 runs (2 atoms): 389 to 1,448 s each on 16 vCPUs (AMD EPYC).", "single points in r²SCAN and r²SCAN+rVV10 in VASP, with Bader charges by critic2, and r²SCAN's levels on the fine mesh, 6 runs (96 to 97 atoms): 2,982 to 11,088 s each on 32 vCPUs (AMD EPYC, Intel Xeon).", "a PBEsol single point in VASP, on the coarse mesh, 6 runs (96 to 97 atoms): 447 to 883 s each on 16 vCPUs (AMD EPYC, Intel Xeon).", "a RPBE single point in VASP, on the coarse mesh, 6 runs (96 to 97 atoms): 639 to 1,399 s each on 16 vCPUs (AMD EPYC, Intel Xeon).", "a search for forms and paths with the learned potential PET-MAD-S 1.6, which only proposes structures (97 atoms): 1,013 s on 8 vCPUs (AMD EPYC).", "a search for forms and paths with the learned potential PET-OMat-S 1.0, which only proposes structures (97 atoms): 474 s on 8 vCPUs (Intel Xeon).", "the choice of the next runs, with any further paths from the learned potential PET-MAD-S 1.6, 7 runs: 2 to 5 s each on 4 vCPUs (AMD EPYC, Intel Xeon).", "a r²SCAN single point in VASP, to screen a proposed structure, 45 runs (97 atoms): 454 to 1,159 s each on 16 vCPUs (AMD EPYC, Intel Xeon).", "a r²SCAN relaxation in VASP, with the guest's force constants, 4 runs (97 atoms): 1,800 to 3,379 s each on 32 vCPUs (AMD EPYC, Intel Xeon).", "a r²SCAN search for a saddle in VASP, with the guest's force constants and a descent to its ends, 4 runs (97 atoms): 1,033 to 9,590 s each on 32 vCPUs (AMD EPYC, Intel Xeon).", "PBEsol single points in VASP, with and without spin, 2 runs (97 atoms): 1,220 to 1,691 s each on 16 vCPUs (AMD EPYC)."]}